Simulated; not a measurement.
{"series": "Adsorption of the hydrides of group 15 on amorphous Al₂O₃ with 7.2 F per nm²", "what_changes": "the element", "about": "These values are gathered from the members' own records, and the series may have further members that aren't given here. A pair of members is compared in the methods that have both. The methods disagree on it if two put it in opposite orders, each by more than any stated margin, and it's otherwise too close to tell if one is within that margin. Signs are counted likewise. A percentage is null where the mean size is within the margin. Agreement between methods doesn't show that they're right.", "quantities": [{"quantity": "adsorption energy, in eV", "methods_and_checks": ["Plane-wave PAW DFT, with one adsorbate in a periodic slab's cell. A learned potential proposed the poses, r²SCAN+rVV10 relaxed the best, and the other functionals took its lowest structure, which they relaxed again on metals and left as it was elsewhere, so another form may be lower in them. Each value is for the lowest structure found in which the adsorbate stays whole, counted from the clean slab and the free adsorbate, and is negative for binding. A member that reacted in every start, or in effect in its lowest structure, is missing. Reactions weren't searched for and no barrier was calculated, so a member with no remark on a lower product may be only metastable too. Members can also differ in their cell, as each one's coverage shows, and unlike surfaces in their slab's thickness and in how fully they're ended."], "members": [{"member": "NH3", "note": "0.9 per nm²; N bonded to the surface's Al at 2.00 Å, with 1 Al–F bond of the slab opened; counted from a metastable form of the clean slab; its class is unchecked against measurements", "r²SCAN+rVV10": -1.74, "rev-vdW-DF2": -1.66, "RPBE-D3": -1.65, "HSE06-D3": -1.72, "ωB97M-V": -1.72}, {"member": "PH3", "note": "0.9 per nm²; P bonded to the surface's Al at 2.54 Å; counted from a metastable form of the clean slab; its class is unchecked against measurements", "r²SCAN+rVV10": -0.86, "rev-vdW-DF2": -0.8, "RPBE-D3": -0.81, "HSE06-D3": -0.94, "ωB97M-V": -0.82}, {"member": "AsH3", "note": "0.9 per nm²; As bonded to the surface's Al at 2.66 Å; counted from a metastable form of the clean slab; its class is unchecked against measurements", "r²SCAN+rVV10": -0.7, "rev-vdW-DF2": -0.62, "RPBE-D3": -0.66, "HSE06-D3": -0.82, "ωB97M-V": -0.7}], "agreement": {"margin": 0.05, "all methods": {"on_each_member's_sign": {"agree": 3, "disagree": 0}, "on_each_pair's_order": {"agree": 3, "disagree": 0}}, "rev-vdW-DF2 against r²SCAN+rVV10": {"on_each_member's_sign": {"agree": 3, "disagree": 0}, "on_each_pair's_order": {"agree": 3, "disagree": 0}, "mean_difference": 0.0733, "mean_absolute_difference_as_percent_of_the_mean_size": 6.7, "mean_absolute_difference_in_changes_between_members_as_percent_of_their_mean_size": 1.9}, "RPBE-D3 against r²SCAN+rVV10": {"on_each_member's_sign": {"agree": 3, "disagree": 0}, "on_each_pair's_order": {"agree": 3, "disagree": 0}, "mean_difference": 0.06, "mean_absolute_difference_as_percent_of_the_mean_size": 5.5, "mean_absolute_difference_in_changes_between_members_as_percent_of_their_mean_size": 4.8}, "HSE06-D3 against r²SCAN+rVV10": {"on_each_member's_sign": {"agree": 3, "disagree": 0}, "on_each_pair's_order": {"agree": 3, "disagree": 0}, "mean_difference": -0.06, "mean_absolute_difference_as_percent_of_the_mean_size": 6.7, "mean_absolute_difference_in_changes_between_members_as_percent_of_their_mean_size": 13.5}, "ωB97M-V against r²SCAN+rVV10": {"on_each_member's_sign": {"agree": 3, "disagree": 0}, "on_each_pair's_order": {"agree": 3, "disagree": 0}, "mean_difference": 0.02, "mean_absolute_difference_as_percent_of_the_mean_size": 1.8, "mean_absolute_difference_in_changes_between_members_as_percent_of_their_mean_size": 3.8}}}]}